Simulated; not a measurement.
{"series": "Adsorption of SiMe3Cl on hexagonal La₂O₃(0001)", "what_changes": "how the surface is ended", "about": "These values are gathered from the members' own records, and the series may have further members that aren't given here. A pair of members is compared in the methods that have both. The methods disagree on it if two put it in opposite orders, each by more than any stated margin, and it's otherwise too close to tell if one is within that margin. Signs are counted likewise. A percentage is null where the mean size is within the margin. Agreement between methods doesn't show that they're right.", "quantities": [{"quantity": "adsorption energy, in eV", "methods_and_checks": ["Plane-wave PAW DFT, with one adsorbate in a periodic slab's cell. A learned potential proposed the poses, r²SCAN+rVV10 relaxed the best, and the other functionals took its lowest structure, which they relaxed again on metals and left as it was elsewhere, so another form may be lower in them. Each value is for the lowest structure found in which the adsorbate stays whole, counted from the clean slab and the free adsorbate, and is negative for binding. A member that reacted in every start, or in effect in its lowest structure, is missing. Reactions weren't searched for and no barrier was calculated, so a member with no remark on a lower product may be only metastable too. Members can also differ in their cell, as each one's coverage shows, and unlike surfaces in their slab's thickness and in how fully they're ended."], "members": [{"member": "bare hexagonal La₂O₃(0001)", "note": "0.8 per nm²; Cl bonded to the surface's La at 3.22 Å; the search also met a lower product of a reaction, at -2.32 eV in r²SCAN+rVV10; its class is unchecked against measurements", "r²SCAN+rVV10": -0.58, "rev-vdW-DF2": -0.45, "RPBE-D3": -0.42, "HSE06-D3": -0.79, "ωB97M-V": -0.63}, {"member": "fluorinated hexagonal La₂O₃(0001), with 15.0 F per nm²", "note": "0.8 per nm²; Cl bonded to the surface's La at 3.10 Å; counted from a metastable form of the clean slab; its class is unchecked against measurements", "r²SCAN+rVV10": -0.69, "rev-vdW-DF2": -0.58, "RPBE-D3": -0.6, "HSE06-D3": -0.81, "ωB97M-V": -0.71}, {"member": "hydroxylated hexagonal La₂O₃(0001), with 10.0 OH per nm²", "note": "0.8 per nm²; hydrogen-bonded; counted from a metastable form of the clean slab; the search also met a lower product of a reaction, at -2.42 eV in r²SCAN+rVV10; its class is unchecked against measurements", "r²SCAN+rVV10": -0.6, "rev-vdW-DF2": -0.51, "RPBE-D3": -0.68, "HSE06-D3": -0.78, "ωB97M-V": -0.63}], "agreement": {"margin": 0.05, "all methods": {"on_each_member's_sign": {"agree": 3, "disagree": 0}, "on_each_pair's_order": {"agree": 0, "disagree": 1, "too_close_to_tell": 2}}, "rev-vdW-DF2 against r²SCAN+rVV10": {"on_each_member's_sign": {"agree": 3, "disagree": 0}, "on_each_pair's_order": {"agree": 2, "disagree": 0, "too_close_to_tell": 1}, "mean_difference": 0.11, "mean_absolute_difference_as_percent_of_the_mean_size": 17.6, "mean_absolute_difference_in_changes_between_members_as_percent_of_their_mean_size": 36.4}, "RPBE-D3 against r²SCAN+rVV10": {"on_each_member's_sign": {"agree": 3, "disagree": 0}, "on_each_pair's_order": {"agree": 1, "disagree": 1, "too_close_to_tell": 1}, "mean_difference": 0.0567, "mean_absolute_difference_as_percent_of_the_mean_size": 17.6, "mean_absolute_difference_in_changes_between_members_as_percent_of_their_mean_size": 218.2}, "HSE06-D3 against r²SCAN+rVV10": {"on_each_member's_sign": {"agree": 3, "disagree": 0}, "on_each_pair's_order": {"agree": 0, "disagree": 0, "too_close_to_tell": 3}, "mean_difference": -0.17, "mean_absolute_difference_as_percent_of_the_mean_size": 27.3, "mean_absolute_difference_in_changes_between_members_as_percent_of_their_mean_size": 81.8}, "ωB97M-V against r²SCAN+rVV10": {"on_each_member's_sign": {"agree": 3, "disagree": 0}, "on_each_pair's_order": {"agree": 2, "disagree": 0, "too_close_to_tell": 1}, "mean_difference": -0.0333, "mean_absolute_difference_as_percent_of_the_mean_size": 5.3, "mean_absolute_difference_in_changes_between_members_as_percent_of_their_mean_size": 27.3}}}]}